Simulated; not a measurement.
{"material": "P6/mmm YSi₂(10-10) on Pa-3 RuS₂(100)", "family": "metals on semiconductors and insulators", "design": {"substrate": "RuS2", "film": "YSi2 P6/mmm", "fit": 1}, "method": "One abrupt interface between two stoichiometric slabs in vacuum, at 0 K, with the film strained to the substrate. Indices are on the axes of each space group's standard setting. Each crystal was relaxed beforehand in r²SCAN+rVV10 in VASP. The learned potential PET-MAD ranked its faces and endings, and with D3 chose the arrangement, and but for magnetic metals and some other magnets set the film's thinning and inner displacements and each slab's far face, which DFT holds as they are. r²SCAN+rVV10 in our DFT code (PAW, 480 eV, dipole correction) relaxed up to 6 Å on each side of the interface, and the same atoms of each slab alone, for up to three pairs of endings. The values are those of the pair with the highest work of separation less the cost of its two cuts, which is the potential's less what the bare slabs gain in DFT. Band edges are those of the unstrained bulk crystals in HSE06, plus any spin–orbit shift from r²SCAN in VASP, lined up by the atoms' potentials in each slab's middle, and followed to the interface along any field there.", "check_against_measurements": {"summary": "The barriers were compared with published measurements on 249 pairs, whatever face was measured and with a pair's two barriers related by its measured gap, and were 0.45 eV off for electrons and 0.53 for holes (root mean square), with the largest misses on wide gaps. Their differences between two substrates under one metal beat predicting none, though for electrons only narrowly without the gaps of over 5 eV, but those between two metals on one substrate didn't: they were 0.44 eV off against 0.38, though 70% of those measured at 0.2 eV or more had the right sign. The works were compared with those of 62 pairs, mostly from liquid drops on ceramics or glass and then raised by 28% (the median by which the solid metals' calculated surface energies exceed their liquids' measured surface tensions), and were 0.76 J/m² too high on average, most of all on nitrides, SiC and diamond, and their differences were worse than predicting none (1.04 against 0.54 J/m²). The dipole is unchecked. Where two metals' barriers were calculated to differ by 0.65 eV or more, the measured difference was typically a third of that, so a ranking of metals is the calculation's, and may not hold in real contacts. The 25 electron barriers that were calculated at 0.6 eV or less, with 1.5 eV or more for holes, were 0.5 eV too low on average. About a fifth of the library was added after this comparison: most of its magnets, ordered alloys and semimetals, every crystal of over 24 atoms, and those with Pr, Nd or a noble gas. Eleven electron barriers with those metals, seven of them Cr's, were then 0.77 eV off, or 0.43 without Cr on BN, which was 2.2 eV too low. Three more were stopped unfinished.", "properties": {"electron barrier": {"bar": "missed, with an error in a change of substrate of 0.63 eV, against a bar of 0.40 and 1.31 for predicting no change", "least_change_taken_as_resolved": "0.65 eV"}, "hole barrier": {"bar": "missed, with an error in a change of substrate of 0.80 eV, against a bar of 0.40 and 1.71 for predicting no change", "least_change_taken_as_resolved": "0.8 eV"}}, "failed": {"a barrier's change between two metals on one substrate": "an error of 0.44 eV, against a bar of 0.40 and 0.38 for predicting no change", "work of separation": "an error in a change of 1.04 J/m², against a bar of 0.45 and 0.54 for predicting no change"}}, "known_limit": "Against measurements of liquid metals on crystals with a gap, this method's works of separation did worse than predicting no change. They are those of ideal, clean faces, and can be many times the measured ones, above all on diamond, SiC and nitrides.", "warnings": ["Nothing tests how far the two crystals would react in time, or whether this interface could be grown. Other faces, endings or oxygen contents can give very different values."], "caution": "Some of these results are doubtful; see the notes after them.", "substrate": {"formula": "RuS2", "space_group": "Pa-3", "lattice_lengths_A": [5.618, 5.618, 5.618], "face": "(100)", "cells_in_the_ending": 1, "outer_planes_before_relaxing": "S₂, Ru₂ at 0.6 Å, S₂ at 1.3 Å, S₂ at 2.8 Å", "on_the_relaxed_bare_face": "each element's outermost atom lies at a depth of 0.0 Å for S and 0.7 Å for Ru", "hse06_gap_eV": 1.75, "r2scan_rvv10_gap_without_spin_orbit_coupling_eV": 0.89, "spin_orbit_coupling_included": true, "bare_ionisation_energy_eV": 6.11, "bare_electron_affinity_eV": 4.36}, "film": {"formula": "YSi2", "space_group": "P6/mmm", "lattice_lengths_A": [4.067, 4.067, 3.975], "face": "(10-10)", "cells_in_the_ending": 1, "outer_planes_before_relaxing": "Si, Y at 1.2 Å, Si at 2.3 Å", "on_the_relaxed_bare_face": "each element's outermost atom lies at a depth of 0.0 Å for Si and 1.1 Å for Y", "note": "The lattice lengths are the unstrained crystal's, and the bare levels the strained film's.", "bare_work_function_eV": 4.54}, "fit": "2 cells of YSi₂(10-10) on 1 of RuS₂(100), with [1-21-3] along [010], in 31.6 Å² and 72 atoms; the film is strained by −0.1% and −2.3% in the plane and +2.0% along its normal", "values": {"electron_barrier_eV": -0.0, "hole_barrier_eV": 1.75, "work_of_separation_J_per_m2": 2.34, "shortest_distance_across_A": 2.17, "interface_dipole_eV": 0.19}, "standard_errors": {"electron_barrier_eV": 0.2, "hole_barrier_eV": 0.2, "interface_dipole_eV": 0.2}, "definitions": {"electron_barrier_eV": "The substrate's conduction edge less the Fermi level.", "hole_barrier_eV": "The Fermi level less the substrate's valence edge.", "work_of_separation_J_per_m2": "The energy to part the interface into two relaxed slabs, with the film still strained.", "shortest_distance_across_A": "The shortest distance between an atom of the substrate and one of the film.", "interface_dipole_eV": "How far joining raises the film's levels against the substrate's, from where a common vacuum level puts them.", "standard_errors": "Rough allowances for tied endings, a field in a slab, charge in r²SCAN's bands or a semimetal's gap on the k-mesh. They aren't statistical, and leave out the method's own error."}, "search": ["the learned potential PET-MAD, with D3's dispersion, relaxed 32 placings, and has a work of separation of 2.31 J/m² for this one", "RuS₂ ends, before relaxing and in one cell of its face, in S₂, Ru₂ at 0.6 Å, S₂ at 1.3 Å, S₂ at 2.8 Å", "YSi₂ ends, before relaxing and in one cell of its face, in Si, Y at 1.2 Å, Si at 2.3 Å"], "other_endings": [], "bonding": "shortest distance across 2.17 Å (Si–S, the film's atom first); contacts within 1.17 times their covalent radii and 0.7 Å of both atoms' shortest: Si–S 12.7 per nm² at 2.17–2.24 Å, Si–Ru 12.7 per nm² at 2.45–2.52 Å, Y–S 6.3 per nm² at 2.89–2.91 Å, Y–Ru 6.3 per nm² at 3.14 Å", "structure": {"cell_A": [[5.618, 0.0, 0.0], [0.0, 5.618, 0.0], [0.0, 0.0, 50.4]], "symbols": "S S Ru Ru S S S S Ru Ru S S S S Ru Ru S S S S Ru Ru S S S S Ru Ru S S S S Ru Ru S S S S Ru Ru S S S S Ru Ru S S Si Y Si Si Y Si Si Y Si Si Y Si Si Y Si Si Y Si Si Y Si Si Y Si", "substrate_atoms": 48, "positions_from_the_learned_potential_A": [[3.44, 3.38, 7.6], [4.99, 0.56, 7.6], [5.59, 2.7, 8.3], [2.85, 5.5, 8.3], [2.18, 2.1, 8.8], [0.63, 4.91, 8.8], [3.43, 4.97, 10.37], [5.0, 2.16, 10.37], [5.61, 5.61, 11.01], [2.82, 2.8, 11.01], [2.17, 0.63, 11.65], [0.64, 3.44, 11.65], [3.44, 3.44, 13.19], [4.99, 0.63, 13.19], [0.0, 2.81, 13.82], [2.81, 0.0, 13.82], [2.18, 2.18, 14.45], [0.63, 4.99, 14.45], [3.44, 4.99, 16.0], [4.99, 2.18, 16.0], [0.0, 0.0, 16.63], [2.81, 2.81, 16.63], [2.18, 0.63, 17.26], [0.63, 3.44, 17.26], [3.44, 3.44, 18.81], [4.99, 0.63, 18.81], [0.0, 2.81, 19.44], [2.81, 0.0, 19.44], [2.18, 2.18, 20.07], [0.63, 4.99, 20.07], [3.44, 4.99, 21.62], [4.99, 2.18, 21.62], [0.0, 0.0, 22.25], [2.81, 2.81, 22.25], [2.18, 0.63, 22.88], [0.63, 3.44, 22.88], [3.43, 3.43, 24.41], [5.0, 0.62, 24.41], [0.01, 2.82, 25.04], [2.8, 0.01, 25.04], [2.12, 2.16, 25.75], [0.69, 4.97, 25.75], [3.6, 4.81, 27.06], [4.83, 2.01, 27.06], [5.57, 0.03, 28.02], [2.85, 2.83, 28.02], [1.96, 0.89, 29.07], [0.84, 3.7, 29.06], [4.18, 4.18, 42.8], [4.19, 1.37, 41.7], [1.39, 1.37, 40.52], [2.78, 5.58, 39.28], [2.78, 2.77, 38.07], [2.78, 5.58, 36.96], [4.19, 4.17, 35.73], [4.2, 1.36, 34.58], [1.39, 1.35, 33.39], [2.86, 5.56, 32.09], [2.71, 2.78, 31.11], [3.56, 4.94, 29.23], [1.38, 1.37, 42.8], [1.38, 4.18, 41.7], [4.2, 4.18, 40.52], [5.59, 2.77, 39.28], [5.59, 5.58, 38.07], [5.59, 2.77, 36.96], [1.38, 1.37, 35.73], [1.39, 4.17, 34.59], [4.21, 4.15, 33.39], [5.55, 2.7, 32.08], [0.07, 5.53, 31.11], [4.87, 2.13, 29.24]], "relaxed_positions_A": [[3.44, 3.38, 7.6], [4.99, 0.56, 7.6], [5.59, 2.7, 8.3], [2.85, 5.5, 8.3], [2.18, 2.1, 8.8], [0.63, 4.91, 8.8], [3.43, 4.97, 10.37], [5.0, 2.16, 10.37], [5.61, 5.61, 11.01], [2.82, 2.8, 11.01], [2.17, 0.63, 11.65], [0.64, 3.44, 11.65], [3.44, 3.44, 13.19], [4.99, 0.63, 13.19], [0.0, 2.81, 13.82], [2.81, 0.0, 13.82], [2.18, 2.18, 14.45], [0.63, 4.99, 14.45], [3.44, 4.99, 16.0], [4.99, 2.18, 16.0], [0.0, 0.0, 16.63], [2.81, 2.81, 16.63], [2.18, 0.63, 17.26], [0.63, 3.44, 17.26], [3.44, 3.44, 18.81], [4.99, 0.63, 18.81], [0.0, 2.81, 19.44], [2.81, 0.0, 19.44], [2.18, 2.18, 20.07], [0.63, 4.99, 20.07], [3.44, 4.99, 21.62], [4.99, 2.18, 21.62], [0.0, 0.0, 22.25], [2.81, 2.81, 22.25], [2.18, 0.63, 22.88], [0.63, 3.44, 22.88], [3.43, 3.44, 24.41], [5.0, 0.63, 24.41], [0.01, 2.81, 25.02], [2.8, 0.01, 25.02], [2.14, 2.16, 25.72], [0.67, 4.97, 25.72], [3.59, 4.84, 27.06], [4.84, 2.03, 27.07], [5.58, 0.04, 28.06], [2.86, 2.85, 28.06], [1.96, 0.91, 29.1], [0.85, 3.72, 29.1], [4.16, 4.22, 42.88], [4.16, 1.41, 41.78], [1.36, 1.41, 40.6], [2.75, 5.62, 39.36], [2.75, 2.81, 38.14], [2.75, 5.62, 37.04], [4.16, 4.21, 35.8], [4.19, 1.39, 34.67], [1.37, 1.35, 33.45], [2.85, 5.59, 32.17], [2.72, 2.78, 31.2], [3.55, 4.95, 29.23], [1.35, 1.41, 42.88], [1.35, 4.22, 41.78], [4.17, 4.22, 40.6], [5.56, 2.81, 39.36], [5.56, 5.62, 38.14], [5.56, 2.81, 37.04], [1.35, 1.4, 35.8], [1.36, 4.18, 34.65], [4.19, 4.15, 33.47], [5.56, 2.73, 32.16], [0.06, 5.55, 31.19], [4.89, 2.15, 29.24]], "largest_force_eV_per_A": 0.022}, "notes_on_the_results": {"warnings": ["The Fermi level has reached r²SCAN's own conduction band, whose carriers hold it back, so the barriers are less sure. The edges are read just behind the relaxed atoms.", "A negative barrier's size isn't reliable, since the edges were corrected after the charge had settled, and the k-mesh misses the band's extremum. It means that there is little or no barrier, and that the other is about the gap.", "The joined cell has rearranged, moving an atom of Si in YSi₂ by 1.2 Å, and another search could end elsewhere.", "The crystals have begun to react or mix, and the values include that. These atoms have lost at least half of their shortest bonds to their own crystal, and are bonded to the other: 1 Si of YSi₂ (from Si to S)."]}, "run_times": ["structure search with the learned potential PET-MAD and D3 (72 atoms): 103 s on 16 vCPUs (Intel Xeon).", "r²SCAN+rVV10 potentials and edges of a bulk crystal in our DFT code (12 atoms): 5 s on 16 vCPUs (AMD EPYC).", "HSE06 band edges of a bulk crystal in our DFT code (12 atoms): 9 s on 16 vCPUs (AMD EPYC).", "r²SCAN+rVV10 relaxation of a slab in our DFT code, 3 runs (24 to 72 atoms): 19 to 171 s each on 16 vCPUs (AMD EPYC).", "r²SCAN+rVV10 single point of a slab in our DFT code, 3 runs (24 to 72 atoms): 13 to 119 s each on 16 vCPUs (AMD EPYC)."]}